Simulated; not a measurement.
{"material": "Fm-3m YB₁₂(110) on Pna2₁ ZnSiN₂(010)", "family": "metals on semiconductors and insulators", "design": {"substrate": "ZnSiN2", "film": "YB12", "fit": 1}, "method": "One abrupt interface between two stoichiometric slabs in vacuum, at 0 K, with the film strained to the substrate. Indices are on the axes of each space group's standard setting. Each crystal was relaxed beforehand in r²SCAN+rVV10 in VASP. The learned potential PET-MAD ranked its faces and endings, and with D3 chose the arrangement, and but for magnetic metals and some other magnets set the film's thinning and inner displacements and each slab's far face, which DFT holds as they are. r²SCAN+rVV10 in our DFT code (PAW, 480 eV, dipole correction) relaxed up to 6 Å on each side of the interface, and the same atoms of each slab alone, for up to three pairs of endings. The values are those of the pair with the highest work of separation less the cost of its two cuts, which is the potential's less what the bare slabs gain in DFT. Band edges are those of the unstrained bulk crystals in HSE06, plus any spin–orbit shift from r²SCAN in VASP, lined up by the atoms' potentials in each slab's middle, and followed to the interface along any field there.", "check_against_measurements": {"summary": "The barriers were compared with published measurements on 249 pairs, whatever face was measured and with a pair's two barriers related by its measured gap, and were 0.45 eV off for electrons and 0.53 for holes (root mean square), with the largest misses on wide gaps. Their differences between two substrates under one metal beat predicting none, though for electrons only narrowly without the gaps of over 5 eV, but those between two metals on one substrate didn't: they were 0.44 eV off against 0.38, though 70% of those measured at 0.2 eV or more had the right sign. The works were compared with those of 62 pairs, mostly from liquid drops on ceramics or glass and then raised by 28% (the median by which the solid metals' calculated surface energies exceed their liquids' measured surface tensions), and were 0.76 J/m² too high on average, most of all on nitrides, SiC and diamond, and their differences were worse than predicting none (1.04 against 0.54 J/m²). The dipole is unchecked. Where two metals' barriers were calculated to differ by 0.65 eV or more, the measured difference was typically a third of that, so a ranking of metals is the calculation's, and may not hold in real contacts. The 25 electron barriers that were calculated at 0.6 eV or less, with 1.5 eV or more for holes, were 0.5 eV too low on average. About a fifth of the library was added after this comparison: most of its magnets, ordered alloys and semimetals, every crystal of over 24 atoms, and those with Pr, Nd or a noble gas. Eleven electron barriers with those metals, seven of them Cr's, were then 0.77 eV off, or 0.43 without Cr on BN, which was 2.2 eV too low. Three more were stopped unfinished.", "properties": {"electron barrier": {"bar": "missed, with an error in a change of substrate of 0.63 eV, against a bar of 0.40 and 1.31 for predicting no change", "least_change_taken_as_resolved": "0.65 eV"}, "hole barrier": {"bar": "missed, with an error in a change of substrate of 0.80 eV, against a bar of 0.40 and 1.71 for predicting no change", "least_change_taken_as_resolved": "0.8 eV"}}, "failed": {"a barrier's change between two metals on one substrate": "an error of 0.44 eV, against a bar of 0.40 and 0.38 for predicting no change", "work of separation": "an error in a change of 1.04 J/m², against a bar of 0.45 and 0.54 for predicting no change"}}, "known_limit": "Against measurements of liquid metals on crystals with a gap, this method's works of separation did worse than predicting no change. They are those of ideal, clean faces, and can be many times the measured ones, above all on diamond, SiC and nitrides.", "warnings": ["Nothing tests how far the two crystals would react in time, or whether this interface could be grown. Other faces, endings or oxygen contents can give very different values."], "substrate": {"formula": "ZnSiN2", "space_group": "Pna2_1", "lattice_lengths_A": [5.229, 6.244, 5.019], "face": "(010)", "cells_in_the_ending": 1, "outer_planes_before_relaxing": "ZnSiN, N at 0.3 Å, ZnSiN at 1.7 Å, N at 1.9 Å", "on_the_relaxed_bare_face": "each element's outermost atom lies at a depth of 0.0 Å for N, 0.3 Å for Zn and 0.5 Å for Si", "hse06_gap_eV": 4.88, "r2scan_rvv10_gap_without_spin_orbit_coupling_eV": 3.86, "spin_orbit_coupling_included": true, "bare_ionisation_energy_eV": 7.28, "bare_electron_affinity_eV": 2.4}, "film": {"formula": "YB12", "space_group": "Fm-3m", "lattice_lengths_A": [7.488, 7.488, 7.488], "face": "(110)", "cells_in_the_ending": 1, "outer_planes_before_relaxing": "B₅, B₅ at 0.9 Å, YB₂ at 1.8 Å, B₅ at 2.7 Å", "on_the_relaxed_bare_face": "each element's outermost atom lies at a depth of 0.0 Å for B and 1.7 Å for Y", "note": "The lattice lengths are the unstrained crystal's, and the bare levels the strained film's.", "bare_work_function_eV": 5.37}, "fit": "2 cells of YB₁₂(110) on 3 of ZnSiN₂(010), with [1-10] along [100], in 78.7 Å² and 248 atoms; the film is strained by +0.5% and −1.2% in the plane and −0.1% along its normal", "values": {"electron_barrier_eV": 2.14, "hole_barrier_eV": 2.74, "work_of_separation_J_per_m2": 3.09, "shortest_distance_across_A": 1.48, "interface_dipole_eV": 0.83}, "standard_errors": {"work_of_separation_J_per_m2": 0.01, "electron_barrier_eV": 0.02, "hole_barrier_eV": 0.02}, "definitions": {"electron_barrier_eV": "The substrate's conduction edge less the Fermi level.", "hole_barrier_eV": "The Fermi level less the substrate's valence edge.", "work_of_separation_J_per_m2": "The energy to part the interface into two relaxed slabs, with the film still strained.", "shortest_distance_across_A": "The shortest distance between an atom of the substrate and one of the film.", "interface_dipole_eV": "How far joining raises the film's levels against the substrate's, from where a common vacuum level puts them.", "standard_errors": "Rough allowances for tied endings, a field in a slab, charge in r²SCAN's bands or a semimetal's gap on the k-mesh. They aren't statistical, and leave out the method's own error."}, "search": ["the learned potential PET-MAD, with D3's dispersion, relaxed 64 placings of 6 pairs of endings, and has a work of separation of 3.48 J/m² for this one", "ZnSiN₂ ends, before relaxing and in one cell of its face, in ZnSiN, N at 0.3 Å, ZnSiN at 1.7 Å, N at 1.9 Å", "YB₁₂ ends, before relaxing and in one cell of its face, in B₅, B₅ at 0.9 Å, YB₂ at 1.8 Å, B₅ at 2.7 Å"], "other_endings": ["in the same DFT with ZnSiN₂ ending in another arrangement of the same planes, which ranks 0.06 J/m² behind: electron barrier 2.18 eV, hole barrier 2.70 eV, dipole +0.82 eV and work of separation 3.12 J/m², with a bare ionisation energy of 7.25 eV for ZnSiN₂ and B–N nearest across (its joined cell's furthest atom, of B, moved 0.57 Å)", "in the same DFT with YB₁₂ ending in YB₂, B₅ at 0.9 Å, B₅ at 1.8 Å, YB₂ at 2.6 Å, which ranks 0.60 J/m² behind: electron barrier 2.17 eV, hole barrier 2.71 eV, dipole −1.17 eV and work of separation 2.41 J/m², with a bare work function of 3.40 eV for YB₁₂ and B–N nearest across (its joined cell's furthest atom, of Si, moved 0.98 Å)", "another pair of endings ties with the first, in this ranking or in the potential's alone, so its values could have come first"], "bonding": "shortest distance across 1.48 Å (B–N, the film's atom first); contacts within 1.17 times their covalent radii and 0.7 Å of both atoms' shortest: B–N 7.6 per nm² at 1.48–1.60 Å, B–Si 5.1 per nm² at 1.94–2.22 Å, B–Zn 3.8 per nm² at 2.08–2.34 Å", "structure": {"cell_A": [[0.0, 5.229, 0.0], [-15.056, 0.0, 0.0], [0.0, 0.0, 43.2]], "symbols": "N Si Zn N N Zn Si N N Si Zn N N Zn Si N N Si Zn N N Zn Si N N Si Zn N N Zn Si N N Si Zn N N Zn Si N N Si Zn N N Zn Si N N Si Zn N N Zn Si N N Si Zn N N Zn Si N N Si Zn N N Zn Si N N Si Zn N N Zn Si N N Si Zn N N Zn Si N N Si Zn N N Zn Si N N Si Zn N N Zn Si N N Si Zn N N Zn Si N N Si Zn N N Zn Si N N Si Zn N N Zn Si N N Si Zn N N Zn Si N N Si Zn N N Zn Si N Y B B B B B B B B B B B B Y B B B B B B B B B B B B Y B B B B B B B B B B B B Y B B B B B B B B B B B B Y B B B B B B B B B B B B Y B B B B B B B B B B B B Y B B B B B B B B B B B B Y B B B B B B B B B B B B", "substrate_atoms": 144, "positions_from_the_learned_potential_A": [[-7.02, 2.12, 7.44], [-7.61, 0.68, 7.95], [-10.16, 2.08, 7.74], [-9.24, 0.33, 7.84], [-6.74, 4.92, 9.03], [-7.54, 3.09, 9.12], [-5.0, 4.84, 9.2], [-9.56, 3.18, 9.37], [-9.57, 0.56, 10.61], [-5.03, 2.24, 10.77], [-7.53, 0.45, 10.81], [-6.77, 2.33, 10.92], [-9.27, 2.91, 12.17], [-10.04, 4.79, 12.33], [-7.53, 2.99, 12.32], [-7.05, 4.67, 12.49], [-7.05, 2.05, 13.72], [-7.53, 0.38, 13.89], [-10.04, 2.18, 13.89], [-9.27, 0.29, 14.05], [-6.76, 4.94, 15.28], [-7.53, 3.05, 15.44], [-5.02, 4.85, 15.45], [-9.56, 3.18, 15.62], [-9.56, 0.56, 16.84], [-5.02, 2.23, 17.01], [-7.53, 0.44, 17.01], [-6.76, 2.32, 17.17], [-9.27, 2.91, 18.41], [-10.04, 4.79, 18.57], [-7.53, 2.99, 18.57], [-7.05, 4.67, 18.74], [-7.05, 2.06, 19.96], [-7.53, 0.39, 20.12], [-10.04, 2.21, 20.16], [-9.27, 0.32, 20.31], [-6.76, 4.94, 21.51], [-7.55, 3.08, 21.65], [-5.03, 4.82, 21.66], [-9.55, 3.25, 21.93], [-9.55, 0.66, 23.12], [-5.07, 2.17, 23.19], [-7.53, 0.47, 23.21], [-6.78, 2.34, 23.34], [-9.26, 3.02, 24.78], [-10.09, 4.97, 24.78], [-7.44, 3.03, 24.79], [-6.96, 4.73, 24.87], [-2.0, 2.12, 7.44], [-2.59, 0.68, 7.95], [-5.14, 2.08, 7.74], [-4.22, 0.33, 7.84], [-1.72, 4.92, 9.03], [-2.52, 3.09, 9.12], [-15.04, 4.84, 9.2], [-4.54, 3.18, 9.37], [-4.55, 0.56, 10.61], [-0.01, 2.24, 10.77], [-2.51, 0.45, 10.81], [-1.75, 2.33, 10.92], [-4.25, 2.91, 12.17], [-5.02, 4.79, 12.33], [-2.51, 2.99, 12.32], [-2.03, 4.67, 12.49], [-2.03, 2.05, 13.72], [-2.51, 0.38, 13.89], [-5.02, 2.18, 13.89], [-4.25, 0.29, 14.05], [-1.74, 4.94, 15.28], [-2.51, 3.05, 15.44], [-0.0, 4.85, 15.45], [-4.54, 3.18, 15.62], [-4.54, 0.56, 16.84], [-0.0, 2.23, 17.01], [-2.51, 0.44, 17.01], [-1.74, 2.32, 17.17], [-4.25, 2.91, 18.41], [-5.02, 4.79, 18.57], [-2.51, 2.99, 18.57], [-2.03, 4.67, 18.74], [-2.03, 2.04, 19.97], [-2.51, 0.37, 20.13], [-5.02, 2.16, 20.11], [-4.25, 0.28, 20.28], [-1.75, 4.9, 21.53], [-2.51, 3.02, 21.67], [-0.01, 4.83, 21.67], [-4.53, 3.16, 21.87], [-4.53, 0.53, 23.03], [-0.01, 2.19, 23.25], [-2.52, 0.37, 23.28], [-1.76, 2.2, 23.45], [-4.3, 2.76, 24.66], [-4.96, 4.8, 24.74], [-2.56, 2.97, 24.73], [-1.96, 4.54, 24.88], [-12.03, 2.12, 7.44], [-12.63, 0.68, 7.95], [-0.12, 2.08, 7.74], [-14.26, 0.33, 7.84], [-11.76, 4.92, 9.03], [-12.56, 3.09, 9.12], [-10.02, 4.84, 9.2], [-14.58, 3.18, 9.37], [-14.58, 0.56, 10.61], [-10.05, 2.24, 10.77], [-12.55, 0.45, 10.81], [-11.78, 2.33, 10.92], [-14.29, 2.91, 12.17], [-0.0, 4.79, 12.33], [-12.55, 2.99, 12.32], [-12.07, 4.67, 12.49], [-12.07, 2.05, 13.72], [-12.55, 0.38, 13.89], [-15.06, 2.18, 13.89], [-14.29, 0.29, 14.05], [-11.78, 4.94, 15.28], [-12.55, 3.05, 15.44], [-10.04, 4.85, 15.45], [-14.58, 3.18, 15.62], [-14.58, 0.56, 16.84], [-10.04, 2.23, 17.01], [-12.55, 0.44, 17.01], [-11.78, 2.32, 17.17], [-14.29, 2.91, 18.41], [-15.06, 4.79, 18.57], [-12.55, 2.99, 18.57], [-12.07, 4.67, 18.74], [-12.07, 2.07, 19.97], [-12.55, 0.39, 20.12], [-15.05, 2.17, 20.13], [-14.29, 0.28, 20.28], [-11.77, 4.97, 21.53], [-12.54, 3.09, 21.67], [-10.05, 4.91, 21.72], [-14.59, 3.17, 21.89], [-14.57, 0.56, 23.02], [-10.05, 2.32, 23.32], [-12.57, 0.52, 23.22], [-11.78, 2.39, 23.39], [-14.29, 2.8, 24.71], [-15.01, 4.81, 24.71], [-12.51, 3.05, 24.81], [-12.16, 4.77, 24.87], [-1.95, 1.2, 35.76], [-13.24, 2.91, 35.58], [-13.24, 4.72, 35.57], [-9.47, 3.79, 35.03], [-14.6, 0.35, 35.08], [-11.88, 2.05, 35.08], [-11.87, 0.35, 35.08], [-14.58, 2.05, 35.07], [-0.75, 4.71, 34.2], [-10.69, 2.91, 34.19], [-10.67, 4.71, 34.2], [-0.72, 2.91, 34.19], [-13.23, 1.17, 34.21], [-13.23, 3.8, 33.19], [-9.47, 0.35, 33.2], [-9.47, 2.05, 33.19], [-13.24, 1.18, 32.45], [-10.77, 2.93, 32.39], [-0.64, 4.69, 32.4], [-0.64, 2.93, 32.39], [-10.77, 4.69, 32.39], [-11.97, 2.07, 31.55], [-14.5, 0.31, 31.54], [-14.5, 2.07, 31.54], [-11.97, 0.31, 31.54], [-9.47, 3.8, 31.53], [-1.94, 1.2, 30.65], [-13.22, 2.94, 30.6], [-13.24, 4.66, 30.62], [-1.93, 3.75, 29.81], [-14.56, 0.36, 29.82], [-11.89, 2.02, 29.82], [-11.99, 0.26, 29.72], [-14.5, 2.12, 29.72], [-0.72, 4.71, 29.01], [-10.67, 2.89, 29.0], [-10.79, 4.63, 28.84], [-0.63, 2.96, 28.84], [-13.23, 1.21, 28.91], [-13.22, 3.82, 28.05], [-1.92, 0.32, 27.92], [-1.91, 2.02, 28.06], [-13.23, 1.22, 27.16], [-10.86, 2.94, 27.29], [-0.55, 4.62, 27.3], [-0.9, 2.88, 26.97], [-10.52, 4.71, 27.02], [-12.01, 2.09, 26.43], [-14.54, 0.46, 26.57], [-14.75, 2.04, 26.0], [-11.83, 0.31, 26.13], [-1.96, 4.39, 26.38], [-9.47, 1.2, 35.76], [-5.71, 2.91, 35.58], [-5.71, 4.72, 35.57], [-1.94, 3.79, 35.03], [-7.07, 0.35, 35.08], [-4.36, 2.05, 35.08], [-4.34, 0.35, 35.08], [-7.05, 2.05, 35.07], [-8.27, 4.71, 34.2], [-3.16, 2.91, 34.19], [-3.14, 4.71, 34.2], [-8.25, 2.91, 34.19], [-5.7, 1.17, 34.21], [-5.71, 3.8, 33.19], [-1.94, 0.35, 33.2], [-1.94, 2.05, 33.19], [-5.71, 1.18, 32.45], [-3.25, 2.93, 32.39], [-8.17, 4.69, 32.4], [-8.17, 2.93, 32.39], [-3.24, 4.69, 32.39], [-4.44, 2.07, 31.55], [-6.97, 0.31, 31.54], [-6.97, 2.07, 31.54], [-4.44, 0.31, 31.54], [-1.94, 3.8, 31.53], [-9.47, 1.18, 30.65], [-5.72, 2.94, 30.58], [-5.7, 4.66, 30.6], [-9.48, 3.87, 29.81], [-6.96, 0.26, 29.68], [-4.44, 2.13, 29.69], [-4.38, 0.37, 29.81], [-7.06, 2.01, 29.81], [-8.17, 4.62, 28.8], [-3.23, 2.98, 28.81], [-3.14, 4.72, 29.01], [-8.29, 2.88, 29.0], [-5.7, 1.23, 28.89], [-5.71, 3.81, 28.01], [-9.51, 0.35, 28.1], [-9.48, 2.05, 27.93], [-5.7, 1.28, 27.11], [-2.87, 2.88, 26.93], [-8.56, 4.74, 26.98], [-8.12, 2.99, 27.31], [-3.33, 4.64, 27.33], [-4.17, 1.99, 26.01], [-7.4, 0.32, 26.01], [-7.0, 2.03, 26.42], [-4.41, 0.41, 26.57], [-9.5, 3.26, 26.33]], "relaxed_positions_A": [[-7.02, 2.12, 7.44], [-7.61, 0.68, 7.95], [-10.16, 2.08, 7.74], [-9.24, 0.33, 7.84], [-6.74, 4.92, 9.03], [-7.54, 3.09, 9.12], [-5.0, 4.84, 9.2], [-9.56, 3.18, 9.37], [-9.57, 0.56, 10.61], [-5.03, 2.24, 10.77], [-7.53, 0.45, 10.81], [-6.77, 2.33, 10.92], [-9.27, 2.91, 12.17], [-10.04, 4.79, 12.33], [-7.53, 2.99, 12.32], [-7.05, 4.67, 12.49], [-7.05, 2.05, 13.72], [-7.53, 0.38, 13.89], [-10.04, 2.18, 13.89], [-9.27, 0.29, 14.05], [-6.76, 4.94, 15.28], [-7.53, 3.05, 15.44], [-5.02, 4.85, 15.45], [-9.56, 3.18, 15.62], [-9.56, 0.56, 16.84], [-5.02, 2.23, 17.01], [-7.53, 0.44, 17.01], [-6.76, 2.32, 17.17], [-9.27, 2.91, 18.41], [-10.04, 4.79, 18.57], [-7.53, 2.99, 18.57], [-7.05, 4.67, 18.74], [-7.05, 2.06, 19.96], [-7.54, 0.39, 20.12], [-10.04, 2.22, 20.18], [-9.27, 0.32, 20.31], [-6.76, 4.94, 21.5], [-7.55, 3.08, 21.66], [-5.03, 4.82, 21.66], [-9.55, 3.25, 21.94], [-9.56, 0.66, 23.11], [-5.07, 2.17, 23.19], [-7.53, 0.48, 23.22], [-6.79, 2.35, 23.34], [-9.25, 3.02, 24.8], [-10.08, 4.97, 24.79], [-7.42, 3.03, 24.82], [-6.99, 4.74, 24.88], [-2.0, 2.12, 7.44], [-2.59, 0.68, 7.95], [-5.14, 2.08, 7.74], [-4.22, 0.33, 7.84], [-1.72, 4.92, 9.03], [-2.52, 3.09, 9.12], [-15.04, 4.84, 9.2], [-4.54, 3.18, 9.37], [-4.55, 0.56, 10.61], [-0.01, 2.24, 10.77], [-2.51, 0.45, 10.81], [-1.75, 2.33, 10.92], [-4.25, 2.91, 12.17], [-5.02, 4.79, 12.33], [-2.51, 2.99, 12.32], [-2.03, 4.67, 12.49], [-2.03, 2.05, 13.72], [-2.51, 0.38, 13.89], [-5.02, 2.18, 13.89], [-4.25, 0.29, 14.05], [-1.74, 4.94, 15.28], [-2.51, 3.05, 15.44], [-0.0, 4.85, 15.45], [-4.54, 3.18, 15.62], [-4.54, 0.56, 16.84], [-0.0, 2.23, 17.01], [-2.51, 0.44, 17.01], [-1.74, 2.32, 17.17], [-4.25, 2.91, 18.41], [-5.02, 4.79, 18.57], [-2.51, 2.99, 18.57], [-2.03, 4.67, 18.74], [-2.03, 2.04, 19.97], [-2.51, 0.37, 20.13], [-5.02, 2.16, 20.12], [-4.25, 0.28, 20.27], [-1.75, 4.9, 21.53], [-2.51, 3.02, 21.69], [-0.01, 4.84, 21.67], [-4.53, 3.16, 21.86], [-4.54, 0.53, 23.03], [-0.01, 2.2, 23.26], [-2.53, 0.36, 23.32], [-1.75, 2.19, 23.44], [-4.3, 2.74, 24.66], [-4.98, 4.81, 24.78], [-2.56, 2.94, 24.74], [-1.94, 4.51, 24.91], [-12.03, 2.12, 7.44], [-12.63, 0.68, 7.95], [-0.12, 2.08, 7.74], [-14.26, 0.33, 7.84], [-11.76, 4.92, 9.03], [-12.56, 3.09, 9.12], [-10.02, 4.84, 9.2], [-14.58, 3.18, 9.37], [-14.58, 0.56, 10.61], [-10.05, 2.24, 10.77], [-12.55, 0.45, 10.81], [-11.78, 2.33, 10.92], [-14.29, 2.91, 12.17], [-0.0, 4.79, 12.33], [-12.55, 2.99, 12.32], [-12.07, 4.67, 12.49], [-12.07, 2.05, 13.72], [-12.55, 0.38, 13.89], [-15.06, 2.18, 13.89], [-14.29, 0.29, 14.05], [-11.78, 4.94, 15.28], [-12.55, 3.05, 15.44], [-10.04, 4.85, 15.45], [-14.58, 3.18, 15.62], [-14.58, 0.56, 16.84], [-10.04, 2.23, 17.01], [-12.55, 0.44, 17.01], [-11.78, 2.32, 17.17], [-14.29, 2.91, 18.41], [-15.06, 4.79, 18.57], [-12.55, 2.99, 18.57], [-12.07, 4.67, 18.74], [-12.07, 2.07, 19.97], [-12.55, 0.39, 20.13], [-15.05, 2.17, 20.14], [-14.29, 0.28, 20.27], [-11.77, 4.97, 21.53], [-12.54, 3.09, 21.69], [-10.05, 4.91, 21.72], [-14.59, 3.18, 21.89], [-14.57, 0.57, 23.02], [-10.05, 2.33, 23.35], [-12.55, 0.52, 23.24], [-11.78, 2.4, 23.39], [-14.29, 2.79, 24.72], [-15.02, 4.85, 24.72], [-12.51, 3.05, 24.84], [-12.14, 4.76, 24.88], [-1.93, 1.19, 35.82], [-13.21, 2.9, 35.64], [-13.22, 4.71, 35.63], [-9.45, 3.78, 35.1], [-14.58, 0.34, 35.14], [-11.86, 2.03, 35.14], [-11.85, 0.33, 35.14], [-14.56, 2.03, 35.13], [-0.73, 4.7, 34.27], [-10.67, 2.9, 34.26], [-10.65, 4.7, 34.27], [-0.7, 2.9, 34.25], [-13.21, 1.16, 34.27], [-13.21, 3.79, 33.25], [-9.45, 0.34, 33.26], [-9.45, 2.04, 33.26], [-13.21, 1.17, 32.51], [-10.75, 2.92, 32.46], [-0.62, 4.67, 32.46], [-0.62, 2.92, 32.45], [-10.75, 4.67, 32.46], [-11.95, 2.06, 31.61], [-14.48, 0.3, 31.61], [-14.48, 2.06, 31.61], [-11.95, 0.3, 31.61], [-9.45, 3.79, 31.59], [-1.92, 1.17, 30.71], [-13.21, 2.94, 30.67], [-13.22, 4.66, 30.67], [-1.91, 3.74, 29.87], [-14.53, 0.35, 29.87], [-11.91, 2.03, 29.87], [-11.96, 0.27, 29.8], [-14.46, 2.11, 29.77], [-0.68, 4.69, 29.06], [-10.71, 2.9, 29.02], [-10.77, 4.64, 28.92], [-0.6, 2.96, 28.84], [-13.21, 1.17, 28.95], [-13.16, 3.8, 28.06], [-1.89, 0.27, 27.94], [-1.88, 1.97, 28.09], [-13.23, 1.19, 27.24], [-10.83, 2.84, 27.3], [-0.52, 4.55, 27.36], [-0.91, 2.83, 26.98], [-10.52, 4.69, 27.07], [-12.01, 2.05, 26.44], [-14.54, 0.44, 26.61], [-14.76, 2.01, 25.99], [-11.83, 0.3, 26.18], [-1.93, 4.34, 26.41], [-9.45, 1.19, 35.82], [-5.69, 2.9, 35.64], [-5.69, 4.71, 35.63], [-1.92, 3.78, 35.1], [-7.05, 0.34, 35.14], [-4.33, 2.03, 35.14], [-4.32, 0.33, 35.14], [-7.03, 2.03, 35.13], [-8.25, 4.7, 34.27], [-3.14, 2.9, 34.26], [-3.12, 4.7, 34.27], [-8.23, 2.9, 34.25], [-5.68, 1.16, 34.27], [-5.69, 3.79, 33.25], [-1.92, 0.34, 33.26], [-1.92, 2.04, 33.26], [-5.69, 1.17, 32.51], [-3.23, 2.92, 32.46], [-8.15, 4.67, 32.46], [-8.14, 2.92, 32.45], [-3.22, 4.67, 32.46], [-4.42, 2.06, 31.61], [-6.95, 0.3, 31.61], [-6.95, 2.06, 31.61], [-4.42, 0.3, 31.61], [-1.92, 3.79, 31.59], [-9.46, 1.18, 30.73], [-5.68, 2.93, 30.65], [-5.68, 4.64, 30.66], [-9.45, 3.84, 29.85], [-6.92, 0.25, 29.73], [-4.42, 2.11, 29.75], [-4.37, 0.35, 29.86], [-7.01, 2.0, 29.87], [-8.14, 4.6, 28.82], [-3.21, 2.96, 28.82], [-3.14, 4.68, 29.06], [-8.22, 2.88, 29.05], [-5.68, 1.22, 28.92], [-5.71, 3.79, 28.03], [-9.5, 0.34, 28.18], [-9.46, 2.05, 28.02], [-5.67, 1.28, 27.19], [-2.79, 2.83, 26.92], [-8.6, 4.74, 27.0], [-8.11, 2.97, 27.35], [-3.3, 4.58, 27.38], [-4.09, 1.92, 25.98], [-7.45, 0.33, 26.02], [-6.98, 2.02, 26.44], [-4.39, 0.39, 26.6], [-9.49, 3.25, 26.37]], "largest_force_eV_per_A": 0.063}, "run_times": ["structure search with the learned potential PET-MAD and D3 (248 atoms): 1,397 s on 16 vCPUs (AMD EPYC).", "r²SCAN+rVV10 potentials and edges of a bulk crystal in our DFT code (16 atoms): 5 s on 16 vCPUs (AMD EPYC).", "HSE06 band edges of a bulk crystal in our DFT code (16 atoms): 12 s on 16 vCPUs (Intel Xeon).", "r²SCAN+rVV10 relaxation of a slab in our DFT code, 8 runs (104 to 248 atoms): 148 to 2,095 s each on 16 vCPUs (Intel Xeon).", "r²SCAN+rVV10 single point of a slab in our DFT code, 7 runs (104 to 248 atoms): 34 to 382 s each on 16 vCPUs (AMD EPYC, Intel Xeon)."]}